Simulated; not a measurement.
{"reaction": "GaClF2 + HCl → GaCl2F + HF", "what": "Protolysis in the gas: the Cl of HCl takes the place of F on Ga, and that leaves with its H.", "about": "One reaction of two uncharged molecules in the gas. The first is a precursor for atomic layer or chemical vapour deposition, a fragment of one or the product of its earlier exchanges, and the other a co-reactant, etchant, by-product or radical that it may meet. Such reactions run where doses overlap, and are only analogues of those on a surface. The reaction was listed by rule, so the same pair may react faster in another way, and its molecules may never have been made. Each is taken as a monomer, though some, such as BH3 and many of Al's, dimerise. Formulas show which atoms are joined, and no multiple bonds.", "method": {"program": "PySCF 2.15.1, in Gaussian basis sets with density fitting. Elements beyond Kr have scalar-relativistic core potentials, and lighter ones no relativity.", "search": "The learned potential OrbMol-v2 searched each molecule's shapes, conformers and spins. It sought the path from random guesses with the bonds half made, and by drawing the free molecules together, and followed each saddle down on both sides. Isomers of one complex are taken to interconvert freely.", "structures": "The lowest few forms of each molecule and the lowest path's saddles were relaxed in ωB97X-D3(BJ), in def2-TZVP with def2-SVP on C and H. So were that path's intermediates, and the reactants' complex and the deepest one where the potential binds them by over 34 kJ/mol, in one whole spin. That functional also gave the harmonic vibrations (by finite differences), the dipoles, the Mayer bond orders and the Hirshfeld charges, whose free atoms are spherical, spin-restricted Hartree–Fock ones.", "energies": "Single points on those structures in def2-TZVPD, with no counterpoise correction. ωB97M-V is the main method, and each molecule has the spin that is lowest in it. Open shells are unrestricted, and so is a singlet saddle, pair's complex or molecule with a partly filled d shell, where ωB97X-D3(BJ) finds that lower. Those states were tested for stability only in that functional, from which the others start. The d⁰ molecules of Cr, Ru and Os were tested too, unless a doubt says otherwise, but are taken as open shells only where all four functionals prefer that by 8 kJ/mol or more, since exact exchange favours it. Other singlet molecules are restricted and untested. r²SCAN has no exact exchange, and usually puts barriers too low. Spin–orbit coupling is left out, but for the levels of free O, OH and halogen atoms, which are from separate first-order PBE0 runs in our DFT code.", "CCSD(T)": "On restricted Hartree–Fock orbitals with a frozen core, in def2-TZVPP, plus MP2's change on going to def2-QZVPP. It isn't extrapolated to a complete basis. Transition metals' outer s and p shells, and the d shells of Ga to Br and In to I, are correlated in these valence bases with no counterpoise correction, which overbinds their saddles and complexes (by up to 26 kJ/mol, or 39%, in a few tests in MP2).", "thermal_terms": "Ideal gases at 1 bar, of rigid rotors with unscaled harmonic vibrations, each in one conformer. The entropy of modes under about 100 cm⁻¹ is damped by Grimme's formula. All the methods share these terms.", "rates": "Transition-state theory from the free reactants over each saddle, with Eckart's tunnelling. That is in series with their meeting, as hard spheres 5 Å across, and with the products' parting, by detailed balance with such a meeting (or for a single product, with its falling apart at kT/h). They're forward rates, in the limit of high pressure, with any complex in a steady state. An error of 10 kJ/mol changes one eightfold at 300 °C. The shared entropies' error can be tenfold too, and isn't in the spread."}, "known_errors": ["Against measurements on small molecules, ωB97M-V missed three of our five marks. Its reaction enthalpies are off by 7 kJ/mol on average (8%) in 27 cases with no transition metal, which passed, and by 20 (24%) in 14 with one, which missed. Its 16 rates of abstraction are off threefold on average, which passed. Its 12 other rates are off twentyfold, and their changes between like cases by 106%, which missed. The worst are its only two of transition metals: Ti(NMe2)4 with NH3 is ten million times too slow, for no known reason, and Fe(CO)4 with H2, which changes spin, 20,000 times too fast. Its 20 activation energies are off by 7 kJ/mol (42%), which missed. In that order CCSD(T), which lacks that Ti case, is off by 6%, 16%, elevenfold, eightfold and 21%. Four more cases have no calculated rate. Nearly all the rates are of silanes and germanes, and none is of Mo, W, Ru, Rh or Ir, nor of an exchange between centres, a silylation, an addition to an oxo or a transfer of O.", "In 47 random cases with a rate, most of them small, a separate search from other random starts gave one over ten times higher in 1 (2%), by 300,000 times, and over ten times lower in 2.", "DFT refines only the potential's lowest saddle for a stage, unless that fails. "], "molecules": {"GaClF2": {"spin": "singlet", "reacting_bonds": ["Ga–F 1.73 Å, order 1.05"], "charges_e": ["Ga +0.72"], "dipole_D": 0.96, "symmetry_number": 2}, "HCl": {"spin": "singlet", "reacting_bonds": ["H–Cl 1.28 Å, order 0.99"], "dipole_D": 1.26, "symmetry_number": 1}, "GaCl2F": {"spin": "singlet", "reacting_bonds": ["Ga–Cl 2.10 Å, order 1.20"], "charges_e": ["Ga +0.62"], "dipole_D": 0.81, "symmetry_number": 2}, "HF": {"spin": "singlet", "reacting_bonds": ["H–F 0.93 Å, order 0.97"], "dipole_D": 1.9, "symmetry_number": 1}}, "reaction_enthalpy_at_298_K_kJ_mol": {"ωB97M-V": -30.2, "PW6B95-D3(BJ)": -31.7, "PBE0-D3(BJ)": -35.1, "r²SCAN-D4": -28.3, "CCSD(T)": -31.5, "range": "6.8 kJ/mol, 22% of their mean size", "signs": "agree"}, "of_which_zero_point_kJ_mol": 4.5, "reaction_entropy_at_298_K_J_mol_K": -2.7, "ωB97M-V_reaction_free_energy_at_1_bar_kJ_mol": {"100 °C": -29.1, "200 °C": -28.9, "300 °C": -28.6, "400 °C": -28.3}, "paths": [{"whole_spin": "singlet", "tries": 192, "path": "The lowest found. A lower one may exist.", "stages": [{"saddle_between": "the reactants' complex and the products' complex, by descents in DFT", "imaginary_mode_cm-1": "513i", "enthalpy_over_the_free_reactants_at_298_K_kJ_mol": {"ωB97M-V": -30.4, "PW6B95-D3(BJ)": -29.2, "PBE0-D3(BJ)": -38.0, "r²SCAN-D4": -45.7, "CCSD(T)": -26.6, "range": "19.1 kJ/mol, 56% of their mean size", "signs": "agree"}, "of_which_zero_point_kJ_mol": 1.4, "entropy_at_298_K_J_mol_K": -139.1, "parting": ["Ga–F 1.86 Å, order 0.69", "H–Cl 1.44 Å, order 0.66"], "forming": ["Ga–Cl 2.38 Å, order 0.56", "H–F 1.35 Å, order 0.25"], "charge_on_the_first_reactants_atoms_e": -0.11, "structure_Å": "Ga 0.00 0.00 0.00; Cl -0.59 -1.12 1.68; F -0.37 -0.45 -1.64; F 1.68 0.80 0.11; Cl -0.44 2.32 0.24; H 0.93 1.91 0.21"}], "lowest_complexes_found": [{"what": "the products' complex", "enthalpy_over_the_free_reactants_at_298_K_kJ_mol": {"ωB97M-V": -71.1, "PW6B95-D3(BJ)": -67.6, "PBE0-D3(BJ)": -72.3, "r²SCAN-D4": -72.9, "range": "5.3 kJ/mol, 7% of their mean size", "signs": "agree"}, "entropy_at_298_K_J_mol_K": -117.0, "parting": ["Ga–F 2.18 Å, order 0.26", "H–Cl 2.58 Å, order 0.04"], "forming": ["Ga–Cl 2.14 Å, order 1.07", "H–F 0.94 Å, order 0.91"], "charge_on_the_first_reactants_atoms_e": -0.04}, {"what": "the reactants' complex", "enthalpy_over_the_free_reactants_at_298_K_kJ_mol": {"ωB97M-V": -40.1, "PW6B95-D3(BJ)": -37.4, "PBE0-D3(BJ)": -40.1, "r²SCAN-D4": -44.6, "range": "7.2 kJ/mol, 18% of their mean size", "signs": "agree"}, "entropy_at_298_K_J_mol_K": -114.8, "parting": ["Ga–F 1.76 Å, order 0.95", "H–Cl 1.29 Å, order 0.94"], "forming": ["Ga–Cl 2.54 Å, order 0.34", "H–F 2.39 Å, order 0.00"], "charge_on_the_first_reactants_atoms_e": -0.25}]}], "rates": {"°C": [100, 200, 300, 400], "log10_rate_constant_cm3_per_molecule_and_s": {"ωB97M-V": [-9.7, -10.2, -10.7, -10.9], "PW6B95-D3(BJ)": [-9.8, -10.4, -10.8, -11.0], "PBE0-D3(BJ)": [-9.4, -9.6, -10.0, -10.4], "r²SCAN-D4": [-9.4, -9.4, -9.6, -9.9], "CCSD(T)": [-10.1, -10.6, -11.0, -11.2], "range": [0.7, 1.2, 1.4, 1.3]}, "ωB97M-V_log10_chance_per_collision": [-0.3, -0.9, -1.4, -1.7], "ωB97M-V_limited_at_300_°C_by": "a saddle", "ωB97M-V_tunnelling_factor_at_the_highest_saddle": [1.0, 1.0, 1.0, 1.0]}, "doubts": ["Some of these results are doubtful; see the notes after them."], "notes_on_the_results": {"doubts": ["Its highest saddle lies below the free reactants in electronic energy, where transition-state theory overstates the rate. No barrier was sought on the way into the complex before it."]}, "run_times": ["search over shapes, conformers and spins, with the learned potential OrbMol-v2, 4 runs (2 to 4 atoms): 10 to 17 s each on 4 vCPUs (AMD EPYC, Intel Xeon).", "ωB97X-D3(BJ) relaxations and vibrations, and single points in four functionals, in PySCF, 3 runs (2 to 4 atoms): 8 to 106 s each on 4 vCPUs (AMD EPYC).", "ωB97X-D3(BJ) relaxations and vibrations, and single points in four functionals, in PySCF (4 atoms): 106 s on 8 vCPUs (AMD EPYC).", "search for a reaction's path, with the learned potential OrbMol-v2, 2 runs (6 atoms): 79 to 136 s each on 16 vCPUs (AMD EPYC, Intel Xeon).", "ωB97X-D3(BJ) saddle search and vibrations, and single points in four functionals, in PySCF (6 atoms): 448 s on 8 vCPUs (AMD EPYC).", "ωB97X-D3(BJ) relaxation of a complex, its vibrations, and single points in four functionals, in PySCF, 2 runs (6 atoms): 164 to 180 s each on 8 vCPUs (AMD EPYC).", "CCSD(T) in a triple-zeta basis, and MP2 in that and a quadruple-zeta one, in PySCF, 3 runs (4 to 6 atoms): 58 to 263 s each on 8 vCPUs (AMD EPYC).", "CCSD(T) in a triple-zeta basis, and MP2 in that and a quadruple-zeta one, in PySCF, 2 runs (2 atoms): 4 s each on 4 vCPUs (AMD EPYC)."]}